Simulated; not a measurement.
{"property": "local vibrational modes of a defect", "host": "crystalline InGaZnO₄, with Ga and Zn ordered in rows", "formula": "InGaZnO4", "defect": "Al on a site of Ga paired with an interstitial H", "symbol": "Al_Ga–H_i", "charge": "+1", "space_group_of_the_host": "P2/m", "series": ["Local modes of an interstitial H paired with another defect, in crystalline InGaZnO₄, with Ga and Zn ordered in rows", "Local modes of Al_Ga–H_i in crystalline InGaZnO₄, with Ga and Zn ordered in rows, by charge", "Local modes of Al_Ga–H_i(+1) across hosts"], "method": "Every value is calculated by DFT, and not measured, in the plane-wave PAW program VASP 6.6.1, and is in the meta-GGA r²SCAN unless it's under another method's name. The cell has 84 sites, on the lattice of r²SCAN in our DFT code, with one mean-value k-point, a cutoff of 500 eV and the PAW files Al, Ga_d_GW, H_GW, In_d, O_GW_new and Zn_GW. Its charge has a uniform background, and its forces no correction for that. Each run began with a rough one in PBEsol, from neutral atoms, whose mismatch in charge can set off a BRMIX warning there. The form and spin that it starts from were the lowest at this charge in HSE06, in a search of many sites, shapes and spins in our DFT code, on an earlier build, in which this charge is stable for some Fermi levels. That leaves out states whose carrier spreads into the host's bands. Such a search misses a lower form in about 4% of cases. r²SCAN relaxed that start, and moved each light atom (H#2 and Al#1) by ±0.02 Å along three axes. The other force constants began as the perfect supercell's in r²SCAN, with guessed springs for new bonds. Those that a local mode needs were then calculated, by further moves along it, until at least 95% of it lay along calculated moves. That analysis is by our own code. To compare methods, the screened hybrid HSE06 and the GGAs PBEsol and RPBE were each set to relax the defect in that cell, and to move it there along the highest of those modes, up to three (only the highest of a degenerate set), allowing for a small change in their shape. All keep that one lattice. Each method's own would change its values. A stretch's anharmonic levels solve Schrödinger's equation on r²SCAN's curve along that mode alone. That leaves out its coupling to bends, rotation and the neighbours' own motion, which matters most for H between two atoms or in a strong hydrogen bond. There is no dispersion term, spin–orbit coupling, temperature or zero-point expansion of the lattice.", "lab_check": "For modes of H, r²SCAN passed a check against 43 measured lines, mostly stretches, in Si, Ge, III–V and II–VI compounds and oxides. Taking the anharmonic fundamental where one is given, it was 3.3% off on average and 12% at worst, and its changes between defects in one host were 15% off, with the right sign in all 61 that were over 3%. Ten of those stretches have only a harmonic value, which was 5% too high on average. With the same anharmonic shifts, HSE06 was about 4% off (mostly too high), PBEsol 6% (mostly too low) and RPBE 3%. For modes of heavier atoms, r²SCAN passed a check against 45 measured lines in semiconductors, with none in an oxide. It found no mode for one. Its harmonic values of the rest were 2.0% off on average and 9% at worst, and its changes between defects in one host were 8% off, with the right sign in 269 of the 270 that were over 3%. HSE06 was about 2% off, and PBEsol and RPBE 3 to 4% too low. Over both H and heavier atoms, 45 isotope shifts were 4.6% off. Most of the measured lines were read in abstracts, reviews and tables, and no mode in a gap of the host's bands was among them.", "known_error": "In 95 defects in oxides, nitrides and other crystals with wide gaps, a cell of about twice this size changed local modes by 0.5% on average and 2.6% at most, but for one that relaxed otherwise. A 2×2×2 k-mesh changed those of about 120 defects by 0.2% on average and 3% at most. Harder PAW files at 950 eV changed 115 defects' modes by 0.5% on average and 7% at most. Moving every atom changed three defects' by at most 0.2%. A mode near a band's edge can count as local in one cell and not in another, and one can be missed if it's weakly localised, above all in a gap, or if it lies mostly on a displaced neighbour. Under 1,000 cm⁻¹ HSE06's values, which come from its forces, are now and then rough. ", "definitions": "A local mode here lies outside the perfect crystal's phonon bands (over 1% above their top, or in a gap and 2.5% clear of them), and has at least 30% of its kinetic energy on the light atoms and their neighbours. The defect's other atoms may have modes of their own, which are given apart, and only where they were calculated and lie over 2% above the bands. The point group is that of the atoms within about 3 Å of the defect, to 0.05 Å. Modes that it makes degenerate are given as one, at their mean, since the cell's shape and its k-points can split them, and can lower the point group too. Wavenumbers are harmonic unless they're called anharmonic, and are for each element's commonest isotope. Whether a mode shows in infrared absorption or Raman scattering isn't calculated. A light atom's force constants and own wavenumbers are with every other atom held, along its three principal axes, and aren't lines of a spectrum. Its quartiles are those of the wavenumbers among which its kinetic energy along that axis is shared once all atoms move. Inside the host's bands these are rough, since they rest mostly on the perfect crystal's force constants, and are no sharp lines. A small v is a vacancy.", "structure_in_r²SCAN": {"shape": "One Al lies on a 5-fold site of Ga, with 5 O at 1.80 to 2.01 Å and 1 H at 2.23 Å. One H lies between the sites, with 1 O at 0.97 Å. Those two atoms are 2.23 Å apart.", "point_group": "C1, but within 0.15 Å of Cs", "atoms_Å": {"Al#1": "0.000 0.000 0.000", "H#2": "1.758 0.955 0.985", "O#3": "1.613 0.916 0.028", "O#4": "-1.508 0.960 -0.180", "O#5": "0.086 -1.789 -0.172", "O#6": "0.050 0.043 1.902", "O#7": "0.180 0.096 -2.002", "O#8": "3.336 0.077 2.070"}, "largest_force_left_eV/Å": 0.007}, "electrons_in_r²SCAN": {"net_spin_μB": 0, "least_gap_within_one_spin_at_the_k_point_eV": 2.86, "energies_of_other_net_spins_above_it_unrelaxed_eV": {"2 μB": 2.87}}, "top_of_the_host's_phonon_bands_in_r²SCAN": "697 cm⁻¹, from the force constants of a perfect cell of 168 sites. Those lack the long-range field of the longest longitudinal optical waves, which may lie higher, or in a gap. Without that field a gap among the optical bands can also close, and a mode in it then isn't listed.", "local_modes": [{"r²SCAN_wavenumber_cm⁻¹": 3664, "degeneracy": 1, "lies": "425% above the host's phonon bands", "motion": "It mainly stretches O#3–H#2.", "shares_of_its_kinetic_energy": {"H#2": 0.95, "O#3": 0.05}, "moves_for_a_longest_of_1": {"H#2": "0.14 0.04 0.99", "O#3": "-0.01 0.00 -0.06"}, "changes_of_bonds_with_those_moves": {"H#2–O#3": 1.06, "Al#1–H#2": 0.57}, "isotopes_in_r²SCAN": [{"change": "D in place of H at H#2", "wavenumber_cm⁻¹": 2660, "shift_cm⁻¹": -1004.0, "ratio_of_H's_to_D's": 1.377}, {"change": "¹⁸O in place of ¹⁶O at O#3", "wavenumber_cm⁻¹": 3654, "shift_cm⁻¹": -10.8}], "anharmonic_in_r²SCAN": {"fundamental_cm⁻¹": 3499, "change_from_the_harmonic_%": -4.5, "first_overtone_cm⁻¹": 6831, "fundamental_with_D_cm⁻¹": 2574, "ratio_of_H's_to_D's": 1.36, "change_in_O#3–H#2_in_Å_and_energy_in_eV": ["-0.251 2.922", "-0.125 0.502", "0.000 0.000", "0.125 0.278", "0.251 0.860", "0.376 1.525"]}, "by_method_cm⁻¹": {"r²SCAN": 3664, "HSE06": 3746, "PBEsol": 3466, "RPBE": 3553}, "methods'_range_as_%_of_their_mean": 7.8}, {"r²SCAN_wavenumber_cm⁻¹": 864, "degeneracy": 1, "lies": "24% above the host's phonon bands", "motion": "H#2 moves across its bond to O#3: a bend, or wag.", "shares_of_its_kinetic_energy": {"H#2": 0.86, "O#3": 0.06, "Al#1": 0.03}, "moves_for_a_longest_of_1": {"H#2": "0.87 0.48 -0.13", "O#3": "-0.05 -0.03 0.02"}, "changes_of_bonds_with_those_moves": {"Al#1–H#2": 0.86}, "isotopes_in_r²SCAN": [{"change": "D in place of H at H#2", "no_value": "It then mixes with other modes, or no longer counts as local."}, {"change": "¹⁸O in place of ¹⁶O at O#3", "wavenumber_cm⁻¹": 862, "shift_cm⁻¹": -2.7}], "by_method_cm⁻¹": {"r²SCAN": 864, "HSE06": 863, "PBEsol": 819, "RPBE": 847}, "methods'_range_as_%_of_their_mean": 5.4}, {"r²SCAN_wavenumber_cm⁻¹": 739, "degeneracy": 1, "lies": "6% above the host's phonon bands, but so near them that the longest longitudinal optical waves, which the cell lacks, may reach it", "shares_of_its_kinetic_energy": {"Al#1": 0.29, "O#4": 0.25, "O#5": 0.2, "H#2": 0.07}, "moves_for_a_longest_of_1": {"Al#1": "0.21 -0.33 0.00", "H#2": "0.53 -0.85 -0.05", "O#3": "-0.05 0.06 -0.01", "O#4": "-0.33 0.33 -0.01", "O#5": "-0.11 0.40 0.01", "O#6": "-0.02 0.04 0.00", "O#8": "0.03 0.00 0.04"}, "changes_of_bonds_with_those_moves": {"Al#1–O#4": 0.81, "Al#1–O#5": -0.75}, "isotopes_in_r²SCAN": [{"change": "D in place of H at H#2", "wavenumber_cm⁻¹": 736, "shift_cm⁻¹": -2.5, "ratio_of_H's_to_D's": 1.003}], "by_method_cm⁻¹": {"r²SCAN": 739, "HSE06": 733, "PBEsol": 712, "RPBE": 734}, "methods'_range_as_%_of_their_mean": 3.7}, {"r²SCAN_wavenumber_cm⁻¹": 707, "degeneracy": 1, "lies": "1% above the host's phonon bands, but so near them that the longest longitudinal optical waves, which the cell lacks, may reach it", "motion": "H#2 moves across its bond to O#3: a bend, or wag.", "shares_of_its_kinetic_energy": {"H#2": 0.59, "O#4": 0.05, "O#3": 0.03, "O#8": 0.02}, "moves_for_a_longest_of_1": {"H#2": "-0.47 0.88 0.04", "O#3": "0.02 -0.05 0.01", "O#4": "-0.06 0.05 -0.01", "O#8": "-0.02 -0.01 -0.05"}, "isotopes_in_r²SCAN": [{"change": "D in place of H at H#2", "no_value": "It then mixes with other modes, or no longer counts as local."}]}], "light_atoms_in_r²SCAN": [{"atom": "H#2", "neighbours_Å": {"O#3": 0.969}, "nearest_N_O_or_F_that_it_faces": "O#8, at 2.11 Å from it and 2.80 Å from O#3, with an angle of 127° at the H", "principal_axes": [{"axis": "-0.14 -0.04 -0.99", "force_constant_eV/Å²": 47.2, "own_wavenumber_cm⁻¹": 3567, "quartiles_cm⁻¹": [3660, 3660, 3660]}, {"axis": "-0.87 -0.48 0.14", "force_constant_eV/Å²": 2.49, "own_wavenumber_cm⁻¹": 820, "quartiles_cm⁻¹": [860, 860, 860]}, {"axis": "0.48 -0.88 -0.03", "force_constant_eV/Å²": 1.61, "own_wavenumber_cm⁻¹": 659, "quartiles_cm⁻¹": [670, 710, 710]}], "harmonic_zero_point_energy_saved_by_D_meV": 89}, {"atom": "Al#1", "neighbours_Å": {"O#4": 1.797, "O#5": 1.8, "O#3": 1.855, "O#6": 1.903, "O#7": 2.012, "H#2": 2.23}, "principal_axes": [{"axis": "-0.55 0.83 -0.02", "force_constant_eV/Å²": 27.5, "own_wavenumber_cm⁻¹": 526, "quartiles_cm⁻¹": [360, 440, 740]}, {"axis": "0.82 0.54 0.18", "force_constant_eV/Å²": 24.2, "own_wavenumber_cm⁻¹": 493, "quartiles_cm⁻¹": [300, 430, 620]}, {"axis": "-0.16 -0.08 0.98", "force_constant_eV/Å²": 12.2, "own_wavenumber_cm⁻¹": 350, "quartiles_cm⁻¹": [250, 310, 380]}]}], "bonds_by_method_Å": {"H#2–O#3": {"r²SCAN": 0.969, "HSE06": 0.965, "PBEsol": 0.986, "RPBE": 0.977}, "H#2···O#8": {"r²SCAN": 2.106, "HSE06": 2.116, "PBEsol": 2.078, "RPBE": 2.087}, "mean from Al#1 to O#4, O#5 and O#3": {"r²SCAN": 1.817, "HSE06": 1.82, "PBEsol": 1.827, "RPBE": 1.817}}, "host_crystal": {"primitive_cell_Å": ["6.6346 0.0248 0.0275", "-1.6479 2.8543 0.0000", "1.6985 0.9806 8.6074"], "supercell_matrices": {"84 sites": [[1, 2, -1], [0, -2, -1], [-1, 2, 0]]}}, "run_times": ["r²SCAN relaxation, force constants and local modes, in VASP, in the small cell (85 atoms): 6,188 s on 16 vCPUs (Intel Xeon).", "HSE06 relaxation and displacements, in VASP, in the small cell (85 atoms): 2,883 s on 32 vCPUs (AMD EPYC).", "PBEsol relaxation and displacements, in VASP, in the small cell (85 atoms): 993 s on 16 vCPUs (Intel Xeon).", "RPBE relaxation and displacements, in VASP, in the small cell (85 atoms): 1,025 s on 16 vCPUs (Intel Xeon).", "r²SCAN single point at another spin, in VASP, in the small cell (85 atoms): 343 s on 16 vCPUs (AMD EPYC)."]}